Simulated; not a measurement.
{"film": "amorphous Ga–Zn oxide (Ga:Zn = 1:1)", "defect": "two H in an oxygen vacancy", "series": "Pairs of H in oxygen vacancies in amorphous Ga–Zn oxide (Ga:Zn = 1:1), from site to site", "method": "Plane-wave PAW DFT in our DFT code, at the one k-point (¼, ¼, ¼) and at the film's own fixed lattice. r²SCAN found the structures, with the middle of a smooth cutoff at 330 eV in the searches and then at 540 eV. HSE06, DD-PBE0 and HISS are single points at those structures, at 510 eV. DD-PBE0 has 1/ε∞ = 0.306 of exact exchange, by the film's calculated ε∞, and HISS is a double range-separated hybrid. An even number of electrons was relaxed without spin, and then tested for a lower magnetic state in r²SCAN, but in the hybrids only at saddles with a narrow gap. \"HSE06, relaxed\" is no single point, but has each structure converged again in HSE06. At each charge DFT relaxed starting structures about the site, and for a full shell that stayed there a learned potential proposed more. The lowest form at the site was taken, which needn't be the lowest in the cell. Where hops were searched, it then settled, step by step, into any lower minimum that it reaches with its electrons kept, either over less than 0.2 eV or, if that minimum is no hop away, by a way no higher than its lowest hop. Values are for the settled form unless they say otherwise. At charge 0 only forms with both H on metals were searched, and others may lie lower. At +2, which was searched less widely, the pair is H₂, or one H on metal with a hydroxyl near it. A hop moves an O or H by over 1.5 Å to another site, or changes what an H is bonded to. It keeps any trapped electrons at every minimum and saddle on its way, and in r²SCAN has a barrier back of at least 0.15 eV. Its barrier is r²SCAN's highest saddle over the start, with no zero-point energy or correction for images. Where it has several, those within 0.1 eV of that one were tested too, and some lower ones, as where its prefactor is large. Its rate adds the waiting time over any of them that lengthens the wait by a quarter or more in some method. An untested one may still be the slowest. A rate is along that one way, and counts no time in any minimum but the start. A hop's end may fall further. A single hop may be undone, so these aren't the activation energies of diffusion. Climbing-image nudged elastic bands (NEBs) ran towards the likeliest neighbouring minima. A saddle was sought at each hump, and any that converged was relaxed down both sides, until saddles, or NEBs with no hump, joined the two ends, or a few rounds had run. The lowest hops found are given, with each sort of end in turn. Rates are from harmonic transition-state theory with quantum modes and no thermal expansion, times Skodje and Truhlar's tunnelling factor for a parabolic barrier. A prefactor is one saddle's rate divided by exp(−barrier/kT), so it includes the zero-point energy, which the barrier leaves out. Every method's rate has r²SCAN's prefactor, in which any other mode within 15 cm⁻¹ of zero counts as 15. The modes are the whole cell's, at the lower cutoff. Structures and charges are r²SCAN's. In, Ga and Zn count as bonded to O within 2.65, 2.35 and 2.5 Å, and to H within 2.45, 2.2 and 2.25. A bond to O is broken or made if it passes that by 0.15 Å on both sides. Coordinates are in Å from the O, the vacant site, the H or the middle of two H.", "film's_making": "The film is modelled by 8 cubic, periodic and stoichiometric cells of 162 atoms, with no surface and no hydrogen of their own. A learned potential cooled each from a melt, at 10 K/ps from 1,900 to 700 K, at no pressure. r²SCAN relaxed the cells to zero pressure, though a cube keeps a shear stress of about 1 GPa, and aged them: it put a vacancy (neutral, and +2) or a proton at each O, or a hydride beside each metal atom, relaxed, undid that and relaxed again, and kept any form that was over 0.04 eV lower with no O–O or metal–metal bond. A wider search can still find lower ones. A sputtered or ALD film isn't made so, and its structure may differ.", "known_errors": "At 34 sites r²SCAN's search was repeated with twice the effort and another seed. Of their 50 lowest barriers, 37 stayed within 0.05 eV. The rest moved by a median of 24%, and three several-fold, mostly as the defect began in another form. At the full cutoff and with opposite finite differences, 12 hops' r²SCAN prefactors moved by 0.08 of a decade (root mean square; 20%), but the harmonic approximation itself wasn't tested. Converged again in cells eight times as large, in r²SCAN at the lower cutoff, 61 barriers moved by 0.10 eV (root mean square; 12% of their mean), and most where the defect rearranges the film widely. Nine more had saddles whose filled level lay over r²SCAN's conduction edge or within 0.3 eV of it, and at least four of those ionised. Even with their electrons kept at the defect, the nine fell by 25% on average (17% in HSE06 at those structures), and two by over 75%. At the same structures, 31 r²SCAN barriers differed in VASP by 0.05 eV (root mean square; 6%). Against the RPA at the same structures, 36 barriers of defects with H were on average 12% lower in r²SCAN, and 7 to 8% in HSE06 and DD-PBE0, while HISS's scattered by 12%. For 24 of bare vacancies, the root mean square difference was 5% in HSE06 and DD-PBE0, 10% in r²SCAN and 14% in HISS.", "lab_check": "We found no measured barrier or rate that is known to be this defect's, so these values are unchecked. Models of films' anneals and transistors' drift that were built on like calculations have missed their tests against measurements.", "cell": {"atoms": "Ga36 Zn36 O90", "side_Å": 12.65, "film's_density_g/cm³": 5.17}, "site": "cell 8, site 152 (Ga2Zn), an O that was chosen at random, apart from its cell's others", "charges": [{"charge": "0", "start": {"vacant_O_site_in_the_perfect_film": {"its_metals_(and_how_many_O_each_has)": "Ga at 1.84 Å (4 O), Ga at 1.86 Å (4 O), Zn at 1.94 Å (4 O)", "Bader_charge_e": -1.32, "electron's_potential_energy_over_the_mean_at_O_eV": 0.06}, "hydrogen_is": "two H on metals", "hydrogen": [{"nearest_O_Å": 2.486, "its_metals": "Zn at 1.62 Å (3 O), Ga at 1.70 Å (3 O)", "other_H_Å": 2.077, "Bader_charge_e": -0.43}, {"nearest_O_Å": 2.509, "its_metals": "Ga at 1.57 Å (3 O), Ga at 1.85 Å (3 O)", "other_H_Å": 2.077, "Bader_charge_e": -0.46}]}, "search": "31 relaxations at neighbouring places, 21 NEBs and 20 saddles", "ionising": "It can give electrons to the conduction band, as it becomes one H on metal and a hydroxyl. In r²SCAN the lowest such way found has its top 2.16 eV over the start. That is only an upper bound, and has no rate, since the band lies well over its true edge at this k-point.", "hops": [{"hop": "from two H on metals to H₂", "saddles_on_the_way": 1, "H_moves_Å": [2.57, 2.56], "film's_change": {"furthest_move": "O by 1.21 Å", "move_over_0.5_Å": "1 O, 1 Zn and 1 Ga", "bonds_broken": "1 Zn–O", "bonds_made": "1 Ga–O and 1 Zn–O"}, "saddle": {"its_unstable_mode_moves_most": "H", "hydrogen": [{"nearest_O_Å": 2.484, "its_metals": "Ga at 1.80 Å (3 O), Zn at 1.84 Å (3 O)", "other_H_Å": 0.961, "Bader_charge_e": -0.07}, {"nearest_O_Å": 2.288, "its_metals": "Ga at 1.63 Å (4 O)", "other_H_Å": 0.961, "Bader_charge_e": -0.28}], "atoms_within_3.5_Å_of_the_moving_H_xyz": "H 0.00 0.00 0.00; H 0.44 -0.42 -0.74; Ga -1.54 0.93 0.15; Zn 0.65 0.89 1.48; Ga 0.37 -0.25 -2.37; O -1.29 1.24 -1.73; O 2.26 1.06 0.36; O 1.40 -2.40 0.69; O -3.04 -0.06 0.22; O 0.80 -0.43 2.98; O -1.10 -2.63 -1.39; O 1.26 -1.86 -2.32; Zn 2.09 2.19 -1.15; Ga 0.66 -3.05 -0.93; O -1.93 2.63 0.76; Ga 0.85 -2.25 2.42; O 1.44 1.30 -2.81", "imaginary_wavenumber_cm⁻¹": 413}, "end": {"hydrogen_is": "H₂", "hydrogen": [{"nearest_O_Å": 2.298, "other_H_Å": 0.744, "Bader_charge_e": 0.01}, {"nearest_O_Å": 2.561, "other_H_Å": 0.744, "Bader_charge_e": -0.06}], "trapped_electrons": {"of_the_highest_filled_level": "Ga with 3 O has 23% (and gains 0.74 e), Zn with 3 O has 21% (and gains 0.43 e)", "closest_of_those_metals": "Ga–Zn at 2.38 Å, against 3.38 in the perfect film"}}, "end_over_the_start_eV": {"r²SCAN": -0.05, "HSE06": -0.04, "DD-PBE0": 0.0, "HISS": 0.09, "HSE06, relaxed": -0.04}, "barrier_eV": {"r²SCAN": 1.25, "HSE06": 1.35, "DD-PBE0": 1.42, "HISS": 1.54, "HSE06, relaxed": 1.35}, "barrier's_range_across_methods": {"eV": 0.29, "percent_of_their_mean": 21}, "zero-point_change_eV": -0.06, "rates": {"100 °C": {"prefactor_THz": 25.0, "log10_of_the_rate_per_second": {"r²SCAN": -3.5, "HSE06": -4.8, "DD-PBE0": -5.8, "HISS": -7.4, "HSE06, relaxed": -4.8}, "range_in_decades": 3.9, "H's_rate_over_D's": 1.5}, "250 °C": {"prefactor_THz": 17.0, "log10_of_the_rate_per_second": {"r²SCAN": 1.2, "HSE06": 0.3, "DD-PBE0": -0.5, "HISS": -1.6, "HSE06, relaxed": 0.2}, "range_in_decades": 2.8, "H's_rate_over_D's": 1.4}, "400 °C": {"prefactor_THz": 15.0, "log10_of_the_rate_per_second": {"r²SCAN": 3.8, "HSE06": 3.1, "DD-PBE0": 2.5, "HISS": 1.6, "HSE06, relaxed": 3.1}, "range_in_decades": 2.2, "H's_rate_over_D's": 1.3}}}, {"hop": "from two H on metals to one H on metal and a hydroxyl", "saddles_on_the_way": 1, "H_moves_Å": [0.45, 3.53], "film's_change": {"furthest_move": "O by 0.97 Å", "move_over_0.5_Å": "1 O, 1 Zn and 1 Ga", "bonds_broken": "1 Ga–O and 1 Zn–O", "bonds_made": "1 Zn–O"}, "saddle": {"its_unstable_mode_moves_most": "H", "hydrogen": [{"nearest_O_Å": 2.626, "its_metals": "Zn at 1.65 Å (3 O), Ga at 1.67 Å (3 O)", "other_H_Å": 2.957, "Bader_charge_e": -0.44}, {"nearest_O_Å": 1.39, "next_O_Å": 2.57, "between_those_O_Å": 3.15, "nearest_O's_metals": "Zn at 1.88 Å (4 O), Zn at 1.91 Å (4 O), Ga at 2.27 Å (3 O)", "its_metals": "Ga at 1.75 Å (3 O), Ga at 1.83 Å (3 O)", "other_H_Å": 2.957, "Bader_charge_e": -0.11}], "atoms_within_3.5_Å_of_the_moving_H_xyz": "H 0.00 0.00 0.00; O -1.19 0.65 -0.32; Ga -0.57 -0.36 1.62; Ga 1.26 -1.25 -0.45; Zn -1.57 -0.92 -1.33; O 0.09 -1.80 -1.83; Zn -0.72 2.20 -1.29; O 2.49 0.06 -1.02; O 1.44 2.31 1.03; O -0.88 1.22 2.53; H 0.45 -1.12 2.70; O -2.06 -1.33 1.81; Zn 2.90 1.07 0.58; O 0.00 1.53 -3.02", "imaginary_wavenumber_cm⁻¹": 1207}, "end": {"hydrogen_is": "one H on metal and a hydroxyl", "hydrogen": [{"nearest_O_Å": 2.54, "its_metals": "Zn at 1.66 Å (3 O), Ga at 1.68 Å (2 O)", "other_H_Å": 4.342, "Bader_charge_e": -0.44}, {"nearest_O_Å": 0.974, "next_O_Å": 1.99, "between_those_O_Å": 2.81, "nearest_O's_metals": "Zn at 1.95 Å (4 O), Zn at 1.97 Å (4 O)", "other_H_Å": 4.342, "Bader_charge_e": 0.62}], "trapped_electrons": {"in_a_bond_whose_level_is_mixed_with_r²SCAN's_highest_valence_state,_or_lies_under_it": "Ga with 3 O (and gains 0.54 e), Ga with 2 O (and gains 0.82 e)", "closest_of_those_metals": "Ga–Ga at 2.52 Å, against 3.23 in the perfect film"}}, "end_over_the_start_eV": {"r²SCAN": -0.35, "HSE06": -0.39, "DD-PBE0": -0.36, "HISS": -0.26, "HSE06, relaxed": -0.39}, "barrier_eV": {"r²SCAN": 1.38, "HSE06": 1.41, "DD-PBE0": 1.47, "HISS": 1.62, "HSE06, relaxed": 1.41}, "barrier's_range_across_methods": {"eV": 0.24, "percent_of_their_mean": 16}, "zero-point_change_eV": -0.07, "rates": {"100 °C": {"prefactor_THz": 160.0, "log10_of_the_rate_per_second": {"r²SCAN": -4.4, "HSE06": -4.9, "DD-PBE0": -5.7, "HISS": -7.6, "HSE06, relaxed": -4.9}, "range_in_decades": 3.2, "H's_rate_over_D's": 3.5}, "250 °C": {"prefactor_THz": 58.0, "log10_of_the_rate_per_second": {"r²SCAN": 0.5, "HSE06": 0.2, "DD-PBE0": -0.4, "HISS": -1.8, "HSE06, relaxed": 0.2}, "range_in_decades": 2.3, "H's_rate_over_D's": 2.2}, "400 °C": {"prefactor_THz": 39.0, "log10_of_the_rate_per_second": {"r²SCAN": 3.3, "HSE06": 3.0, "DD-PBE0": 2.6, "HISS": 1.5, "HSE06, relaxed": 3.0}, "range_in_decades": 1.8, "H's_rate_over_D's": 1.8}}}, {"hop": "H moves among the metals", "saddles_on_the_way": 1, "H_moves_Å": [3.5, 0.38], "film's_change": {"furthest_move": "Zn by 0.78 Å", "move_over_0.5_Å": "1 Zn", "bonds_broken": "1 Zn–O", "bonds_made": "1 Zn–O"}, "saddle": {"its_unstable_mode_moves_most": "H", "hydrogen": [{"nearest_O_Å": 2.401, "its_metals": "Zn at 1.57 Å (3 O)", "other_H_Å": 3.282, "Bader_charge_e": -0.38}, {"nearest_O_Å": 2.765, "its_metals": "Ga at 1.71 Å (3 O), Ga at 1.75 Å (3 O)", "other_H_Å": 3.282, "Bader_charge_e": -0.48}], "atoms_within_3.5_Å_of_the_moving_H_xyz": "H 0.00 0.00 0.00; Zn 0.50 0.37 1.44; O -1.16 1.33 -1.62; Zn -1.83 -1.56 0.59; O -1.42 -1.71 -1.28; O 1.26 -1.38 1.96; O -0.65 1.78 2.12; Ga -1.81 -0.26 -2.31; O -1.88 -0.82 2.49; O 2.77 0.86 1.45; Ga 0.08 2.55 -2.03; Ga 2.89 -1.01 1.18; H 1.57 1.76 -2.28; O 0.89 -1.48 -2.82; Ga -2.32 0.96 2.33; Zn -2.87 1.79 -0.77; Ga -0.14 -2.86 -2.00", "imaginary_wavenumber_cm⁻¹": 327}, "end": {"hydrogen_is": "two H on metals", "hydrogen": [{"nearest_O_Å": 2.457, "its_metals": "Zn at 1.65 Å (4 O), Ga at 1.79 Å (4 O), Zn at 2.25 Å (4 O)", "other_H_Å": 4.701, "Bader_charge_e": -0.45}, {"nearest_O_Å": 2.757, "its_metals": "Ga at 1.73 Å (3 O), Ga at 1.74 Å (3 O)", "other_H_Å": 4.701, "Bader_charge_e": -0.48}]}, "end_over_the_start_eV": {"r²SCAN": 0.48, "HSE06": 0.5, "DD-PBE0": 0.48, "HISS": 0.49, "HSE06, relaxed": 0.5}, "barrier_eV": {"r²SCAN": 1.62, "HSE06": 1.67, "DD-PBE0": 1.66, "HISS": 1.67, "HSE06, relaxed": 1.67}, "barrier's_range_across_methods": {"eV": 0.05, "percent_of_their_mean": 3}, "zero-point_change_eV": -0.04, "rates": {"100 °C": {"prefactor_THz": 110.0, "log10_of_the_rate_per_second": {"r²SCAN": -7.9, "HSE06": -8.5, "DD-PBE0": -8.4, "HISS": -8.6, "HSE06, relaxed": -8.5}, "range_in_decades": 0.7, "H's_rate_over_D's": 2.0}, "250 °C": {"prefactor_THz": 89.0, "log10_of_the_rate_per_second": {"r²SCAN": -1.7, "HSE06": -2.1, "DD-PBE0": -2.0, "HISS": -2.2, "HSE06, relaxed": -2.1}, "range_in_decades": 0.5, "H's_rate_over_D's": 1.7}, "400 °C": {"prefactor_THz": 80.0, "log10_of_the_rate_per_second": {"r²SCAN": 1.7, "HSE06": 1.4, "DD-PBE0": 1.5, "HISS": 1.4, "HSE06, relaxed": 1.4}, "range_in_decades": 0.4, "H's_rate_over_D's": 1.5}}}]}], "note_on_the_runs": "A run of rough relaxations has up to four, with the time of all and the steps of the longest.", "run_times": ["rough r²SCAN relaxations of a search, in our DFT code, 8 runs (163 atoms): 482 to 1,830 s each on 4 vCPUs (AMD EPYC, Intel Xeon).", "rough r²SCAN bands, with their saddles and descents, in our DFT code, 21 runs (163 atoms): 199 to 6,673 s each on 4 vCPUs (AMD EPYC, Intel Xeon).", "r²SCAN saddle search and single point, in our DFT code, 4 runs (163 atoms): 531 to 3,231 s each on 8 vCPUs (Intel Xeon).", "single points in HSE06, DD-PBE0, HISS, with the search for lower states, in our DFT code, 6 runs (163 atoms): 38 to 69 s each on one H100.", "HSE06 saddle search and single point, in our DFT code, 3 runs (163 atoms): 24 to 28 s each on one H100.", "r²SCAN relaxation and single point, in our DFT code, 3 runs (163 atoms): 407 to 584 s each on 8 vCPUs (Intel Xeon).", "HSE06 relaxation and single point, in our DFT code, 3 runs (163 atoms): 21 to 31 s each on one H100.", "the whole cell's rough r²SCAN force constants, by finite differences, in our DFT code, 4 runs (163 atoms): 164 to 202 s each on one H100."]}